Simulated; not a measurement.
{"material": "P6₃/mmc Ho(10-10) on Amm2 BaTiO₃(100)", "family": "metals on semiconductors and insulators", "design": {"substrate": "BaTiO3 Amm2", "film": "Ho", "fit": 1}, "method": "One abrupt interface between two stoichiometric slabs in vacuum, at 0 K, with the film strained to the substrate. Indices are on the axes of each space group's standard setting. Each crystal was relaxed beforehand in r²SCAN+rVV10 in VASP. The learned potential PET-MAD ranked its faces and endings, and with D3 chose the arrangement, and but for magnetic metals and some other magnets set the film's thinning and inner displacements and each slab's far face, which DFT holds as they are. r²SCAN+rVV10 in our DFT code (PAW, 480 eV, dipole correction) relaxed up to 6 Å on each side of the interface, and the same atoms of each slab alone, for up to three pairs of endings. The values are those of the pair with the highest work of separation less the cost of its two cuts, which is the potential's less what the bare slabs gain in DFT. Band edges are those of the unstrained bulk crystals in HSE06, plus any spin–orbit shift from r²SCAN in VASP, lined up by the atoms' potentials in each slab's middle, and followed to the interface along any field there.", "check_against_measurements": {"summary": "The barriers were compared with published measurements on 249 pairs, whatever face was measured and with a pair's two barriers related by its measured gap, and were 0.45 eV off for electrons and 0.53 for holes (root mean square), with the largest misses on wide gaps. Their differences between two substrates under one metal beat predicting none, though for electrons only narrowly without the gaps of over 5 eV, but those between two metals on one substrate didn't: they were 0.44 eV off against 0.38, though 70% of those measured at 0.2 eV or more had the right sign. The works were compared with those of 62 pairs, mostly from liquid drops on ceramics or glass and then raised by 28% (the median by which the solid metals' calculated surface energies exceed their liquids' measured surface tensions), and were 0.76 J/m² too high on average, most of all on nitrides, SiC and diamond, and their differences were worse than predicting none (1.04 against 0.54 J/m²). The dipole is unchecked. Where two metals' barriers were calculated to differ by 0.65 eV or more, the measured difference was typically a third of that, so a ranking of metals is the calculation's, and may not hold in real contacts. The 25 electron barriers that were calculated at 0.6 eV or less, with 1.5 eV or more for holes, were 0.5 eV too low on average. About a fifth of the library was added after this comparison: most of its magnets, ordered alloys and semimetals, every crystal of over 24 atoms, and those with Pr, Nd or a noble gas. Eleven electron barriers with those metals, seven of them Cr's, were then 0.77 eV off, or 0.43 without Cr on BN, which was 2.2 eV too low. Three more were stopped unfinished.", "properties": {"electron barrier": {"bar": "missed, with an error in a change of substrate of 0.63 eV, against a bar of 0.40 and 1.31 for predicting no change", "least_change_taken_as_resolved": "0.65 eV"}, "hole barrier": {"bar": "missed, with an error in a change of substrate of 0.80 eV, against a bar of 0.40 and 1.71 for predicting no change", "least_change_taken_as_resolved": "0.8 eV"}}, "failed": {"a barrier's change between two metals on one substrate": "an error of 0.44 eV, against a bar of 0.40 and 0.38 for predicting no change", "work of separation": "an error in a change of 1.04 J/m², against a bar of 0.45 and 0.54 for predicting no change"}}, "known_limit": "Against measurements of liquid metals on crystals with a gap, this method's works of separation did worse than predicting no change. They are those of ideal, clean faces, and can be many times the measured ones, above all on diamond, SiC and nitrides. Where our DFT code holds a lanthanide's 4f shell in the core, it uses pslibrary's PAW files with an added f projector. That projector was set by agreement with VASP, so a repeat in VASP isn't wholly independent.", "warnings": ["The 4f electrons of Ho are held in the core, as for a trivalent atom, by pslibrary's PAW files with an added f projector that was set by agreement with VASP.", "Nothing tests how far the two crystals would react in time, or whether this interface could be grown. Other faces, endings or oxygen contents can give very different values."], "caution": "Some of these results are doubtful; see the notes after them.", "substrate": {"formula": "BaTiO3", "space_group": "Amm2", "lattice_lengths_A": [3.972, 5.668, 5.683], "face": "(100)", "cells_in_the_ending": 1, "outer_planes_before_relaxing": "TiO₂, BaO at 2.0 Å", "on_the_relaxed_bare_face": "each element's outermost atom lies at a depth of 0.0 Å for O, 0.1 Å for Ti and 1.9 Å for Ba", "hse06_gap_eV": 3.52, "r2scan_rvv10_gap_without_spin_orbit_coupling_eV": 2.44, "spin_orbit_coupling_included": true, "bare_ionisation_energy_eV": 7.51, "bare_electron_affinity_eV": 4.0}, "film": {"formula": "Ho", "space_group": "P6_3/mmc", "lattice_lengths_A": [3.595, 3.595, 5.544], "face": "(10-10)", "cells_in_the_ending": 1, "outer_planes_before_relaxing": "Ho, Ho at 1.0 Å", "note": "The lattice lengths are the unstrained crystal's, and the bare levels the strained film's.", "bare_work_function_eV": 3.52}, "fit": "5 cells of Ho(10-10) on 6 of BaTiO₃(100), with [2-42-3] along [03-1], in 96.6 Å² and 190 atoms; the film is strained by −0.2% and −2.8% in the plane and +0.9% along its normal", "values": {"electron_barrier_eV": 0.12, "hole_barrier_eV": 3.39, "work_of_separation_J_per_m2": 3.14, "shortest_distance_across_A": 2.29, "interface_dipole_eV": -0.6}, "standard_errors": {"electron_barrier_eV": 0.2, "hole_barrier_eV": 0.2, "interface_dipole_eV": 0.2}, "definitions": {"electron_barrier_eV": "The substrate's conduction edge less the Fermi level.", "hole_barrier_eV": "The Fermi level less the substrate's valence edge.", "work_of_separation_J_per_m2": "The energy to part the interface into two relaxed slabs, with the film still strained.", "shortest_distance_across_A": "The shortest distance between an atom of the substrate and one of the film.", "interface_dipole_eV": "How far joining raises the film's levels against the substrate's, from where a common vacuum level puts them.", "standard_errors": "Rough allowances for tied endings, a field in a slab, charge in r²SCAN's bands or a semimetal's gap on the k-mesh. They aren't statistical, and leave out the method's own error."}, "search": ["the learned potential PET-MAD, with D3's dispersion, relaxed 32 placings of 2 pairs of endings, and has a work of separation of 3.24 J/m² for this one", "BaTiO₃ ends, before relaxing and in one cell of its face, in TiO₂, BaO at 2.0 Å", "Ho ends, before relaxing and in one cell of its face, in Ho, Ho at 1.0 Å", "the potential has no spin, and was given Y in place of Ho"], "other_endings": [], "bonding": "shortest distance across 2.29 Å (Ho–O, the film's atom first); contacts within 1.17 times their covalent radii and 0.7 Å of both atoms' shortest: Ho–O 24.8 per nm² at 2.29–2.42 Å", "structure": {"cell_A": [[-3.992, 8.027, 0.0], [-8.048, -8.027, 0.0], [0.0, 0.0, 44.8]], "symbols": "Ba O Ti O O Ba O Ti O O Ba O Ti O O Ba O Ti O O Ba O Ti O O Ba O Ti O O Ba O Ti O O Ba O Ti O O Ba O Ti O O Ba O Ti O O Ba O Ti O O Ba O Ti O O Ba O Ti O O Ba O Ti O O Ba O Ti O O Ba O Ti O O Ba O Ti O O Ba O Ti O O Ba O Ti O O Ba O Ti O O Ba O Ti O O Ba O Ti O O Ba O Ti O O Ba O Ti O O Ba O Ti O O Ba O Ti O O Ba O Ti O O Ba O Ti O O Ba O Ti O O Ba O Ti O O Ho Ho Ho Ho Ho Ho Ho Ho Ho Ho Ho Ho Ho Ho Ho Ho Ho Ho Ho Ho Ho Ho Ho Ho Ho Ho Ho Ho Ho Ho Ho Ho Ho Ho Ho Ho Ho Ho Ho Ho", "substrate_atoms": 150, "positions_from_the_learned_potential_A": [[-8.03, -4.02, 6.93], [-5.97, -1.95, 6.88], [-6.05, -2.04, 8.78], [-5.99, -3.95, 8.79], [-7.97, -1.97, 8.79], [-8.03, -4.01, 10.83], [-5.97, -1.95, 10.82], [-6.07, -2.05, 12.79], [-5.98, -3.93, 12.79], [-7.95, -1.96, 12.79], [-8.03, -4.01, 14.77], [-5.97, -1.95, 14.77], [-6.07, -2.05, 16.76], [-5.98, -3.93, 16.76], [-7.95, -1.96, 16.76], [-8.03, -4.01, 18.75], [-5.97, -1.95, 18.75], [-6.01, -1.98, 20.68], [-5.99, -3.97, 20.77], [-7.99, -1.97, 20.77], [-8.0, -3.98, 22.62], [-6.01, -1.96, 22.82], [-5.97, -1.95, 24.74], [-6.0, -3.98, 24.9], [-8.01, -1.92, 25.0], [-8.02, -0.0, 6.93], [-5.96, 2.06, 6.88], [-6.04, 1.97, 8.78], [-5.98, 0.07, 8.79], [-7.96, 2.05, 8.79], [-8.02, 0.0, 10.83], [-5.96, 2.06, 10.82], [-6.06, 1.97, 12.79], [-5.97, 0.08, 12.79], [-7.94, 2.06, 12.79], [-8.02, 0.01, 14.77], [-5.96, 2.06, 14.77], [-6.06, 1.97, 16.76], [-5.97, 0.08, 16.76], [-7.94, 2.06, 16.76], [-8.02, 0.01, 18.75], [-5.96, 2.06, 18.75], [-6.0, 2.03, 20.65], [-5.98, 0.05, 20.77], [-7.97, 2.04, 20.76], [-8.0, 0.03, 22.64], [-5.98, 2.03, 22.81], [-5.98, 2.03, 24.67], [-5.98, 0.06, 24.95], [-7.96, 1.99, 24.97], [-8.01, 4.01, 6.93], [-1.96, -1.95, 6.88], [-6.03, 5.99, 8.78], [-5.97, 4.08, 8.79], [-3.95, -1.97, 8.79], [-8.01, 4.02, 10.83], [-1.96, -1.95, 10.82], [-6.05, 5.98, 12.79], [-5.96, 4.09, 12.79], [-3.94, -1.96, 12.79], [-8.01, 4.02, 14.77], [-5.95, 6.08, 14.77], [-6.05, 5.98, 16.76], [-5.96, 4.09, 16.76], [-3.94, -1.96, 16.76], [-8.01, 4.02, 18.75], [-5.95, 6.08, 18.75], [-2.0, -1.98, 20.68], [-5.97, 4.05, 20.77], [-3.98, -1.97, 20.77], [-4.0, -3.98, 22.62], [-5.96, 6.05, 22.8], [-2.0, -1.99, 24.71], [-5.99, 4.02, 24.89], [-3.98, -1.97, 24.87], [-4.01, -0.0, 6.93], [-1.95, 2.06, 6.88], [-2.03, 1.97, 8.78], [-1.97, 0.07, 8.79], [-3.94, 2.05, 8.79], [-4.01, 0.0, 10.83], [-1.95, 2.06, 10.82], [-2.04, 1.97, 12.79], [-1.96, 0.08, 12.79], [-3.93, 2.06, 12.79], [-4.01, 0.01, 14.77], [-1.95, 2.06, 14.77], [-2.04, 1.97, 16.76], [-1.96, 0.08, 16.76], [-3.93, 2.06, 16.76], [-4.01, 0.01, 18.75], [-1.95, 2.06, 18.75], [-1.98, 2.03, 20.68], [-1.97, 0.04, 20.77], [-3.97, 2.04, 20.76], [-3.98, 0.03, 22.62], [-1.97, 2.05, 22.8], [-1.94, 2.05, 24.72], [-1.97, 0.03, 24.93], [-3.98, 2.04, 24.89], [-4.0, 4.01, 6.93], [-9.98, -1.95, 6.88], [-10.07, -2.04, 8.78], [-10.0, -3.95, 8.79], [-3.93, 6.06, 8.79], [-4.0, 4.02, 10.83], [-9.98, -1.95, 10.82], [-10.08, -2.05, 12.79], [-10.0, -3.93, 12.79], [-3.92, 6.07, 12.79], [-4.0, 4.02, 14.77], [-9.98, -1.95, 14.77], [-10.08, -2.05, 16.76], [-10.0, -3.93, 16.76], [-3.92, 6.07, 16.76], [-4.0, 4.02, 18.75], [-9.98, -1.95, 18.75], [-10.02, -1.98, 20.65], [-10.0, -3.96, 20.77], [-3.94, 6.05, 20.77], [-3.97, 4.05, 22.61], [-9.99, -1.96, 22.82], [-10.0, -1.95, 24.68], [-9.98, -3.95, 24.9], [-3.95, 6.06, 24.89], [-12.04, -0.0, 6.93], [-5.98, -5.96, 6.88], [-10.06, 1.97, 8.78], [-9.99, 0.07, 8.79], [-7.98, -5.98, 8.79], [-12.03, 0.0, 10.83], [-5.98, -5.96, 10.82], [-10.07, 1.97, 12.79], [-9.98, 0.08, 12.79], [-7.96, -5.97, 12.79], [-12.03, 0.01, 14.77], [-9.97, 2.06, 14.77], [-10.07, 1.97, 16.76], [-9.98, 0.08, 16.76], [-7.96, -5.97, 16.76], [-12.03, 0.01, 18.75], [-9.97, 2.06, 18.75], [-6.02, -6.0, 20.68], [-9.99, 0.04, 20.77], [-7.99, -5.99, 20.77], [-8.02, -7.99, 22.62], [-9.97, 2.03, 22.82], [-10.01, 2.02, 24.74], [-10.0, 0.02, 24.96], [-8.0, -5.99, 24.88], [-7.29, -6.37, 37.92], [-7.68, -3.16, 36.76], [-9.68, 0.85, 34.78], [-6.08, -3.97, 33.67], [-7.25, -6.56, 31.65], [-7.72, -3.42, 30.47], [-6.33, -6.17, 28.61], [-7.96, -3.95, 26.22], [-5.65, 4.87, 37.92], [-2.06, 0.05, 36.76], [-4.05, 4.06, 34.78], [-4.44, 7.27, 33.67], [-5.54, 4.89, 31.66], [-2.09, 0.02, 30.44], [-6.07, 5.45, 28.56], [-8.05, -8.02, 26.23], [-8.07, 0.05, 37.92], [-8.47, 3.26, 36.76], [-6.47, -0.76, 34.78], [-6.86, 2.45, 33.67], [-8.07, 0.04, 31.15], [-8.38, 3.52, 30.53], [-7.97, 0.05, 26.33], [-8.01, 4.01, 26.21], [-2.45, 3.26, 37.92], [-10.89, -1.56, 36.76], [-8.89, -5.57, 34.78], [-9.29, -2.36, 33.67], [-2.55, 3.24, 31.64], [-10.8, -1.75, 29.42], [-1.9, 2.6, 28.57], [-3.96, 4.05, 26.15], [-4.87, -1.55, 37.92], [-5.26, 1.65, 36.76], [-3.27, -2.36, 34.78], [-3.66, 0.85, 33.67], [-4.93, -1.38, 31.7], [-5.34, 1.83, 29.39], [-5.62, -1.77, 28.63], [-3.94, 0.06, 26.24]], "relaxed_positions_A": [[-8.03, -4.02, 6.93], [-5.97, -1.95, 6.88], [-6.05, -2.04, 8.78], [-5.99, -3.95, 8.79], [-7.97, -1.97, 8.79], [-8.03, -4.01, 10.83], [-5.97, -1.95, 10.82], [-6.07, -2.05, 12.79], [-5.98, -3.93, 12.79], [-7.95, -1.96, 12.79], [-8.03, -4.01, 14.77], [-5.97, -1.95, 14.77], [-6.07, -2.05, 16.76], [-5.98, -3.93, 16.76], [-7.95, -1.96, 16.76], [-8.03, -4.01, 18.75], [-5.97, -1.95, 18.75], [-6.0, -1.97, 20.68], [-6.0, -3.98, 20.79], [-7.99, -1.97, 20.77], [-7.98, -4.0, 22.61], [-6.01, -1.95, 22.89], [-5.98, -1.93, 24.79], [-6.0, -3.98, 24.97], [-8.0, -1.9, 25.13], [-8.02, -0.0, 6.93], [-5.96, 2.06, 6.88], [-6.04, 1.97, 8.78], [-5.98, 0.07, 8.79], [-7.96, 2.05, 8.79], [-8.02, 0.0, 10.83], [-5.96, 2.06, 10.82], [-6.06, 1.97, 12.79], [-5.97, 0.08, 12.79], [-7.94, 2.06, 12.79], [-8.02, 0.01, 14.77], [-5.96, 2.06, 14.77], [-6.06, 1.97, 16.76], [-5.97, 0.08, 16.76], [-7.94, 2.06, 16.76], [-8.02, 0.01, 18.75], [-5.96, 2.06, 18.75], [-5.99, 2.03, 20.66], [-5.99, 0.04, 20.78], [-7.99, 2.04, 20.77], [-7.99, 0.03, 22.62], [-6.04, 2.03, 22.84], [-6.01, 2.04, 24.68], [-6.02, 0.08, 25.06], [-7.99, 1.97, 25.13], [-8.01, 4.01, 6.93], [-1.96, -1.95, 6.88], [-6.03, 5.99, 8.78], [-5.97, 4.08, 8.79], [-3.95, -1.97, 8.79], [-8.01, 4.02, 10.83], [-1.96, -1.95, 10.82], [-6.05, 5.98, 12.79], [-5.96, 4.09, 12.79], [-3.94, -1.96, 12.79], [-8.01, 4.02, 14.77], [-5.95, 6.08, 14.77], [-6.05, 5.98, 16.76], [-5.96, 4.09, 16.76], [-3.94, -1.96, 16.76], [-8.01, 4.02, 18.75], [-5.95, 6.08, 18.75], [-1.99, -1.98, 20.69], [-5.98, 4.05, 20.78], [-3.99, -1.97, 20.78], [-4.01, -3.96, 22.61], [-5.97, 6.05, 22.85], [-2.03, -1.98, 24.76], [-6.07, 4.02, 24.96], [-4.0, -1.94, 25.01], [-4.01, -0.0, 6.93], [-1.95, 2.06, 6.88], [-2.03, 1.97, 8.78], [-1.97, 0.07, 8.79], [-3.94, 2.05, 8.79], [-4.01, 0.0, 10.83], [-1.95, 2.06, 10.82], [-2.04, 1.97, 12.79], [-1.96, 0.08, 12.79], [-3.93, 2.06, 12.79], [-4.01, 0.01, 14.77], [-1.95, 2.06, 14.77], [-2.04, 1.97, 16.76], [-1.96, 0.08, 16.76], [-3.93, 2.06, 16.76], [-4.01, 0.01, 18.75], [-1.95, 2.06, 18.75], [-1.97, 2.04, 20.69], [-1.97, 0.04, 20.78], [-3.98, 2.04, 20.78], [-3.98, 0.04, 22.61], [-1.97, 2.05, 22.85], [-1.92, 2.05, 24.76], [-1.98, 0.03, 25.03], [-4.03, 2.04, 24.87], [-4.0, 4.01, 6.93], [-9.98, -1.95, 6.88], [-10.07, -2.04, 8.78], [-10.0, -3.95, 8.79], [-3.93, 6.06, 8.79], [-4.0, 4.02, 10.83], [-9.98, -1.95, 10.82], [-10.08, -2.05, 12.79], [-10.0, -3.93, 12.79], [-3.92, 6.07, 12.79], [-4.0, 4.02, 14.77], [-9.98, -1.95, 14.77], [-10.08, -2.05, 16.76], [-10.0, -3.93, 16.76], [-3.92, 6.07, 16.76], [-4.0, 4.02, 18.75], [-9.98, -1.95, 18.75], [-10.0, -1.97, 20.66], [-10.0, -3.97, 20.78], [-3.95, 6.05, 20.78], [-3.97, 4.05, 22.56], [-9.95, -1.96, 22.85], [-9.98, -1.97, 24.69], [-9.93, -3.95, 24.97], [-3.91, 6.05, 24.87], [-12.04, -0.0, 6.93], [-5.98, -5.96, 6.88], [-10.06, 1.97, 8.78], [-9.99, 0.07, 8.79], [-7.98, -5.98, 8.79], [-12.03, 0.0, 10.83], [-5.98, -5.96, 10.82], [-10.07, 1.97, 12.79], [-9.98, 0.08, 12.79], [-7.96, -5.97, 12.79], [-12.03, 0.01, 14.77], [-9.97, 2.06, 14.77], [-10.07, 1.97, 16.76], [-9.98, 0.08, 16.76], [-7.96, -5.97, 16.76], [-12.03, 0.01, 18.75], [-9.97, 2.06, 18.75], [-6.0, -5.99, 20.68], [-10.0, 0.03, 20.78], [-8.0, -5.99, 20.78], [-8.02, -8.0, 22.61], [-9.98, 2.02, 22.9], [-10.01, 2.0, 24.8], [-9.97, -0.01, 25.07], [-8.0, -6.02, 25.02], [-7.24, -6.38, 37.58], [-7.63, -3.17, 36.42], [-9.63, 0.84, 34.44], [-6.03, -3.98, 33.34], [-7.2, -6.46, 31.56], [-7.68, -3.34, 30.08], [-6.77, -6.27, 28.63], [-7.92, -3.94, 26.25], [-5.6, 4.86, 37.58], [-2.01, 0.04, 36.42], [-4.0, 4.05, 34.44], [-4.39, 7.26, 33.34], [-5.57, 4.84, 31.5], [-2.0, 0.04, 30.08], [-5.74, 5.24, 28.5], [-8.07, -8.12, 26.22], [-8.02, 0.04, 37.58], [-8.42, 3.25, 36.42], [-6.42, -0.77, 34.44], [-6.81, 2.44, 33.34], [-8.02, 0.04, 30.96], [-8.36, 3.43, 30.08], [-7.99, 0.04, 26.41], [-8.07, 4.02, 26.24], [-2.39, 3.26, 37.58], [-10.84, -1.57, 36.42], [-8.84, -5.58, 34.44], [-9.23, -2.37, 33.34], [-2.43, 3.26, 31.5], [-10.8, -1.7, 29.64], [-2.22, 2.86, 28.5], [-3.97, 4.05, 25.98], [-4.82, -1.56, 37.58], [-5.21, 1.65, 36.42], [-3.22, -2.37, 34.44], [-3.61, 0.84, 33.34], [-4.86, -1.49, 31.56], [-5.22, 1.77, 29.66], [-5.26, -1.68, 28.63], [-3.94, 0.16, 26.22]], "largest_force_eV_per_A": 0.038}, "notes_on_the_results": {"warnings": ["The Fermi level has reached r²SCAN's own conduction band, whose carriers hold it back, so the barriers are less sure. The edges are read just behind the relaxed atoms.", "The joined cell has rearranged, moving an atom of Ho in Ho by 3.4 Å, and another search could end elsewhere.", "In the joined cell, through much of the slab of Ho, some distances between neighbours have changed by about 0.5 Å beyond any strain, so it may no longer have the structure that is named."]}, "run_times": ["structure search with the learned potential PET-MAD and D3 (190 atoms): 566 s on 16 vCPUs (AMD EPYC).", "r²SCAN+rVV10 potentials and edges of a bulk crystal in our DFT code (5 atoms): 17 s on 16 vCPUs (Intel Xeon).", "HSE06 band edges of a bulk crystal in our DFT code (5 atoms): 19 s on 16 vCPUs (Intel Xeon).", "r²SCAN+rVV10 relaxation of a slab in our DFT code, 3 runs (40 to 190 atoms): 80 to 1,425 s each on 16 vCPUs (AMD EPYC).", "r²SCAN+rVV10 single point of a slab in our DFT code (190 atoms): 397 s on 60 vCPUs (Intel Xeon).", "r²SCAN+rVV10 single point of a slab in our DFT code, 2 runs (40 to 150 atoms): 83 to 119 s each on 16 vCPUs (AMD EPYC)."]}